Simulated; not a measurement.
{"material": "P4₂/mnm MoO₂(100) on I4/mmm Ba₄As₂O(101)", "family": "metals on semiconductors and insulators", "design": {"substrate": "Ba4As2O", "film": "MoO2 P4_2/mnm", "fit": 1}, "method": "One abrupt interface between two stoichiometric slabs in vacuum, at 0 K, with the film strained to the substrate. Indices are on the axes of each space group's standard setting. Each crystal was relaxed beforehand in r²SCAN+rVV10 in VASP. The learned potential PET-MAD ranked its faces and endings, and with D3 chose the arrangement, and but for magnetic metals and some other magnets set the film's thinning and inner displacements and each slab's far face, which DFT holds as they are. r²SCAN+rVV10 in our DFT code (PAW, 480 eV, dipole correction) relaxed up to 6 Å on each side of the interface, and the same atoms of each slab alone, for up to three pairs of endings. The values are those of the pair with the highest work of separation less the cost of its two cuts, which is the potential's less what the bare slabs gain in DFT. Band edges are those of the unstrained bulk crystals in HSE06, plus any spin–orbit shift from r²SCAN in VASP, lined up by the atoms' potentials in each slab's middle, and followed to the interface along any field there.", "check_against_measurements": {"summary": "The barriers were compared with published measurements on 249 pairs, whatever face was measured and with a pair's two barriers related by its measured gap, and were 0.45 eV off for electrons and 0.53 for holes (root mean square), with the largest misses on wide gaps. Their differences between two substrates under one metal beat predicting none, though for electrons only narrowly without the gaps of over 5 eV, but those between two metals on one substrate didn't: they were 0.44 eV off against 0.38, though 70% of those measured at 0.2 eV or more had the right sign. The works were compared with those of 62 pairs, mostly from liquid drops on ceramics or glass and then raised by 28% (the median by which the solid metals' calculated surface energies exceed their liquids' measured surface tensions), and were 0.76 J/m² too high on average, most of all on nitrides, SiC and diamond, and their differences were worse than predicting none (1.04 against 0.54 J/m²). The dipole is unchecked. Where two metals' barriers were calculated to differ by 0.65 eV or more, the measured difference was typically a third of that, so a ranking of metals is the calculation's, and may not hold in real contacts. The 25 electron barriers that were calculated at 0.6 eV or less, with 1.5 eV or more for holes, were 0.5 eV too low on average. About a fifth of the library was added after this comparison: most of its magnets, ordered alloys and semimetals, every crystal of over 24 atoms, and those with Pr, Nd or a noble gas. Eleven electron barriers with those metals, seven of them Cr's, were then 0.77 eV off, or 0.43 without Cr on BN, which was 2.2 eV too low. Three more were stopped unfinished.", "properties": {"electron barrier": {"bar": "missed, with an error in a change of substrate of 0.63 eV, against a bar of 0.40 and 1.31 for predicting no change", "least_change_taken_as_resolved": "0.65 eV"}, "hole barrier": {"bar": "missed, with an error in a change of substrate of 0.80 eV, against a bar of 0.40 and 1.71 for predicting no change", "least_change_taken_as_resolved": "0.8 eV"}}, "failed": {"a barrier's change between two metals on one substrate": "an error of 0.44 eV, against a bar of 0.40 and 0.38 for predicting no change", "work of separation": "an error in a change of 1.04 J/m², against a bar of 0.45 and 0.54 for predicting no change"}}, "known_limit": "Against measurements of liquid metals on crystals with a gap, this method's works of separation did worse than predicting no change. They are those of ideal, clean faces, and can be many times the measured ones, above all on diamond, SiC and nitrides. Our DFT code often warns that a k-mesh, which is shifted off Γ, lacks the crystal's symmetry. For 107 bulk crystals with that warning, the HSE06 gaps were within 0.1 eV of VASP's. Its effect on the slabs is untested.", "warnings": ["MoO₂ is taken to have no magnetic order, and so has no spin here, whether or not r²SCAN would give it a moment.", "Nothing tests how far the two crystals would react in time, or whether this interface could be grown. Other faces, endings or oxygen contents can give very different values."], "caution": "Some of these results are doubtful; see the notes after them.", "substrate": {"formula": "Ba4As2O", "space_group": "I4/mmm", "lattice_lengths_A": [5.136, 5.136, 17.242], "face": "(101)", "cells_in_the_ending": 1, "outer_planes_before_relaxing": "Ba, As at 0.9 Å, Ba at 1.6 Å, As at 2.3 Å", "on_the_relaxed_bare_face": "each element's outermost atom lies at a depth of 0.0 Å for Ba, 0.8 Å for As and 3.3 Å for O", "hse06_gap_eV": 1.13, "r2scan_rvv10_gap_without_spin_orbit_coupling_eV": 0.94, "spin_orbit_coupling_included": true, "bare_ionisation_energy_eV": 2.65, "bare_electron_affinity_eV": 1.52}, "film": {"formula": "MoO2", "space_group": "P4_2/mnm", "lattice_lengths_A": [4.912, 4.912, 2.706], "face": "(100)", "cells_in_the_ending": 1, "outer_planes_before_relaxing": "O, Mo at 1.1 Å, O at 2.1 Å, O at 2.5 Å", "on_the_relaxed_bare_face": "each element's outermost atom lies at a depth of 0.0 Å for O and 1.3 Å for Mo", "note": "The lattice lengths are the unstrained crystal's, and the bare levels the strained film's.", "bare_work_function_eV": 6.3}, "fit": "7 cells of MoO₂(100) on 2 of Ba₄As₂O(101), with [01-3] along [1-1-1], in 92.4 Å² and 175 atoms; the film is strained by +0.8% and −1.5% in the plane and +0.1% along its normal", "values": {"electron_barrier_eV": 1.02, "hole_barrier_eV": 0.12, "work_of_separation_J_per_m2": 1.02, "shortest_distance_across_A": 2.6, "interface_dipole_eV": 3.76}, "standard_errors": {"electron_barrier_eV": 0.2, "hole_barrier_eV": 0.2, "interface_dipole_eV": 0.2}, "definitions": {"electron_barrier_eV": "The substrate's conduction edge less the Fermi level.", "hole_barrier_eV": "The Fermi level less the substrate's valence edge.", "work_of_separation_J_per_m2": "The energy to part the interface into two relaxed slabs, with the film still strained.", "shortest_distance_across_A": "The shortest distance between an atom of the substrate and one of the film.", "interface_dipole_eV": "How far joining raises the film's levels against the substrate's, from where a common vacuum level puts them.", "standard_errors": "Rough allowances for tied endings, a field in a slab, charge in r²SCAN's bands or a semimetal's gap on the k-mesh. They aren't statistical, and leave out the method's own error."}, "search": ["the learned potential PET-MAD, with D3's dispersion, relaxed 32 placings of 2 pairs of endings, and has a work of separation of 0.96 J/m² for this one", "Ba₄As₂O ends, before relaxing and in one cell of its face, in Ba, As at 0.9 Å, Ba at 1.6 Å, As at 2.3 Å", "MoO₂ ends, before relaxing and in one cell of its face, in O, Mo at 1.1 Å, O at 2.1 Å, O at 2.5 Å"], "other_endings": ["in the same DFT with Ba₄As₂O ending in BaO, Ba at 0.9 Å, As at 1.8 Å, Ba at 2.5 Å, which ranks 0.15 J/m² behind: electron barrier 1.24 eV, hole barrier −0.11 eV, dipole +4.07 eV and work of separation 0.87 J/m², with a bare ionisation energy of 2.12 eV for Ba₄As₂O and O–Ba nearest across (its joined cell's furthest atom, of O, moved 0.98 Å; less sure, for charge in r²SCAN's own bands and a negative barrier)"], "bonding": "shortest distance across 2.60 Å (O–Ba, the film's atom first); contacts within 1.17 times their covalent radii and 0.7 Å of both atoms' shortest: O–Ba 7.6 per nm² at 2.60–3.28 Å", "structure": {"cell_A": [[2.568, 8.995, 0.0], [-10.272, 0.0, 0.0], [0.0, 0.0, 51.2]], "symbols": "Ba O Ba As Ba As Ba Ba O Ba As Ba As Ba Ba O Ba As Ba As Ba Ba O Ba As Ba As Ba Ba O Ba As Ba As Ba Ba O Ba As Ba As Ba Ba O Ba As Ba As Ba Ba O Ba As Ba As Ba Ba O Ba As Ba As Ba Ba O Ba As Ba As Ba O Mo O O Mo O O Mo O O Mo O O Mo O O Mo O O Mo O O Mo O O Mo O O Mo O O Mo O O Mo O O Mo O O Mo O O Mo O O Mo O O Mo O O Mo O O Mo O O Mo O O Mo O O Mo O O Mo O O Mo O O Mo O O Mo O O Mo O O Mo O O Mo O O Mo O O Mo O O Mo O O Mo O O Mo O O Mo O", "substrate_atoms": 70, "positions_from_the_learned_potential_A": [[-2.57, 6.99, 6.54], [-5.14, 7.69, 6.73], [-2.57, 0.97, 7.78], [-2.56, 4.23, 8.55], [-5.13, 6.25, 8.89], [-2.57, 8.77, 9.61], [-5.14, 2.93, 10.68], [-2.57, 5.86, 11.47], [-5.14, 5.86, 11.47], [-5.14, 8.76, 12.33], [-2.57, 2.89, 13.26], [-5.14, 5.13, 13.93], [-2.57, 7.38, 14.6], [-5.14, 1.5, 15.53], [-2.57, 4.4, 16.39], [-5.14, 4.4, 16.39], [-5.14, 7.29, 17.26], [-2.57, 1.42, 18.19], [-5.14, 3.67, 18.86], [-2.57, 5.91, 19.52], [-5.14, 0.04, 20.45], [-2.57, 2.93, 21.32], [-5.14, 2.93, 21.32], [-5.14, 5.83, 22.18], [-5.14, 8.95, 23.11], [-5.14, 2.2, 23.78], [-2.57, 4.44, 24.45], [-2.55, 7.72, 25.64], [-2.57, 1.32, 26.52], [-5.13, 1.28, 26.12], [-5.13, 4.44, 26.83], [-5.06, 7.48, 28.06], [-5.18, 1.67, 29.86], [-2.65, 3.47, 28.8], [-2.47, 6.41, 29.9], [-7.71, 6.99, 6.54], [-0.0, 7.69, 6.73], [-7.71, 0.97, 7.78], [-7.7, 4.23, 8.55], [0.0, 6.25, 8.89], [-7.71, 8.77, 9.61], [-0.0, 2.93, 10.68], [-7.7, 5.86, 11.47], [0.0, 5.86, 11.47], [0.0, 8.76, 12.33], [-7.7, 2.89, 13.26], [-0.0, 5.13, 13.93], [-7.7, 7.38, 14.6], [-0.0, 1.5, 15.53], [-7.7, 4.4, 16.39], [-0.0, 4.4, 16.39], [-0.0, 7.29, 17.26], [-7.7, 1.42, 18.19], [0.0, 3.67, 18.86], [-7.7, 5.91, 19.52], [-0.0, 0.04, 20.45], [-7.7, 2.93, 21.32], [0.0, 2.93, 21.32], [0.0, 5.83, 22.18], [-0.0, 8.95, 23.11], [-0.0, 2.2, 23.78], [-7.7, 4.44, 24.45], [-7.69, 7.73, 25.66], [-7.7, 1.33, 26.5], [0.0, 1.31, 26.13], [0.01, 4.43, 26.81], [0.08, 7.44, 28.05], [-0.06, 1.85, 29.87], [-7.71, 3.43, 28.8], [-7.54, 6.34, 29.95], [-0.23, 3.87, 44.66], [-0.02, 2.54, 43.3], [-7.01, 4.8, 42.43], [-8.96, 2.89, 42.07], [-8.31, 4.46, 40.89], [-6.89, 3.47, 39.87], [0.62, 4.1, 39.57], [-0.03, 2.53, 38.46], [-6.94, 4.84, 37.39], [-8.91, 2.89, 37.02], [-8.3, 4.59, 36.07], [-6.95, 3.46, 34.92], [0.76, 4.14, 34.51], [-0.06, 2.59, 33.64], [-6.03, 5.06, 32.17], [-5.73, 5.16, 44.66], [-5.52, 3.82, 43.3], [-2.25, 6.08, 42.43], [-4.19, 4.18, 42.07], [-3.54, 5.74, 40.89], [-2.12, 4.75, 39.87], [-4.88, 5.39, 39.57], [-5.54, 3.82, 38.46], [-2.16, 6.09, 37.37], [-4.21, 4.16, 37.08], [-3.45, 5.66, 36.05], [-2.09, 4.7, 34.82], [-4.75, 5.4, 34.49], [-5.66, 3.89, 33.66], [-1.56, 6.28, 32.34], [-0.96, 6.44, 44.66], [-0.75, 5.11, 43.3], [-7.75, 7.37, 42.43], [0.58, 5.46, 42.07], [1.23, 7.03, 40.89], [-7.62, 6.04, 39.87], [-0.11, 6.67, 39.57], [-0.77, 5.1, 38.46], [-7.67, 7.37, 37.38], [0.54, 5.45, 37.1], [1.27, 6.95, 36.04], [-7.59, 6.05, 34.88], [-0.11, 6.66, 34.49], [-0.75, 5.0, 33.59], [-6.79, 7.63, 32.16], [-6.47, 7.73, 44.66], [-6.25, 6.39, 43.3], [-2.98, 8.65, 42.43], [-4.92, 6.75, 42.07], [-4.27, 8.31, 40.89], [-2.85, 7.32, 39.87], [-5.61, 7.96, 39.57], [-6.27, 6.39, 38.46], [-2.91, 8.68, 37.39], [-4.87, 6.74, 37.03], [-4.26, 8.41, 36.06], [-2.86, 7.34, 34.93], [-5.48, 7.99, 34.47], [-6.25, 6.37, 33.6], [-2.04, 8.9, 32.1], [-4.26, 0.02, 44.66], [-1.49, 7.68, 43.3], [-0.78, 0.94, 42.43], [-0.15, 8.03, 42.07], [-2.07, 0.6, 40.89], [1.91, 8.61, 39.87], [-3.41, 0.25, 39.57], [-1.5, 7.68, 38.46], [-0.7, 0.98, 37.36], [-0.13, 8.05, 37.03], [-2.04, 0.68, 36.07], [1.89, 8.56, 34.89], [-3.26, 0.29, 34.48], [-1.59, 7.74, 33.65], [-0.04, 1.1, 32.35], [-9.77, 1.3, 44.66], [-6.99, 8.96, 43.3], [-6.28, 2.23, 42.43], [-8.22, 0.32, 42.07], [-7.57, 1.89, 40.89], [-6.16, 0.9, 39.87], [-8.91, 1.53, 39.57], [-7.0, 8.96, 38.46], [-6.2, 2.23, 37.37], [-8.26, 0.3, 37.09], [-7.52, 1.78, 36.04], [-6.12, 0.89, 34.85], [-8.89, 1.5, 34.5], [-7.05, 8.83, 33.67], [-5.59, 2.43, 32.33], [-5.0, 2.59, 44.66], [-4.79, 1.25, 43.3], [-1.51, 3.51, 42.43], [-3.45, 1.61, 42.07], [-2.8, 3.17, 40.89], [-1.39, 2.18, 39.87], [-4.14, 2.82, 39.57], [-4.8, 1.25, 38.46], [-1.43, 3.53, 37.38], [-3.48, 1.6, 37.07], [-2.8, 3.19, 36.03], [-1.39, 2.21, 34.85], [-4.16, 2.83, 34.5], [-4.8, 1.16, 33.6], [-0.42, 3.76, 32.12]], "relaxed_positions_A": [[-2.57, 6.99, 6.54], [-5.14, 7.69, 6.73], [-2.57, 0.97, 7.78], [-2.56, 4.23, 8.55], [-5.13, 6.25, 8.89], [-2.57, 8.77, 9.61], [-5.14, 2.93, 10.68], [-2.57, 5.86, 11.47], [-5.14, 5.86, 11.47], [-5.14, 8.76, 12.33], [-2.57, 2.89, 13.26], [-5.14, 5.13, 13.93], [-2.57, 7.38, 14.6], [-5.14, 1.5, 15.53], [-2.57, 4.4, 16.39], [-5.14, 4.4, 16.39], [-5.14, 7.29, 17.26], [-2.57, 1.42, 18.19], [-5.14, 3.67, 18.86], [-2.57, 5.91, 19.52], [-5.14, 0.04, 20.45], [-2.57, 2.93, 21.32], [-5.14, 2.93, 21.32], [-5.14, 5.83, 22.18], [-5.14, 8.95, 23.11], [-5.14, 2.2, 23.78], [-2.57, 4.44, 24.45], [-2.57, 7.65, 25.6], [-2.57, 1.37, 26.25], [-5.12, 1.49, 26.32], [-5.16, 4.36, 26.85], [-5.2, 7.51, 27.94], [-5.05, 1.3, 29.23], [-2.51, 3.34, 28.76], [-2.74, 6.24, 29.89], [-7.71, 6.99, 6.54], [-0.0, 7.69, 6.73], [-7.71, 0.97, 7.78], [-7.7, 4.23, 8.55], [0.0, 6.25, 8.89], [-7.71, 8.77, 9.61], [-0.0, 2.93, 10.68], [-7.7, 5.86, 11.47], [0.0, 5.86, 11.47], [0.0, 8.76, 12.33], [-7.7, 2.89, 13.26], [0.0, 5.13, 13.93], [-7.7, 7.38, 14.6], [0.0, 1.5, 15.53], [-7.7, 4.4, 16.39], [0.0, 4.4, 16.39], [0.0, 7.29, 17.26], [-7.7, 1.42, 18.19], [0.0, 3.67, 18.86], [-7.7, 5.91, 19.52], [0.0, 0.04, 20.45], [-7.7, 2.93, 21.32], [0.0, 2.93, 21.32], [0.0, 5.83, 22.18], [0.0, 8.95, 23.11], [0.0, 2.2, 23.78], [-7.7, 4.44, 24.45], [-7.72, 7.66, 25.57], [-7.68, 1.33, 26.24], [0.01, 1.37, 26.29], [0.01, 4.39, 26.87], [-0.01, 7.54, 27.96], [0.06, 1.04, 29.04], [-7.72, 3.27, 28.75], [-7.8, 6.12, 30.01], [0.32, 4.23, 43.95], [0.53, 2.9, 42.59], [-6.47, 5.16, 41.72], [-8.41, 3.25, 41.36], [-7.76, 4.82, 40.17], [-6.35, 3.83, 39.16], [1.17, 4.47, 38.86], [0.51, 2.9, 37.75], [-6.42, 5.16, 36.71], [-8.45, 3.24, 36.34], [-7.72, 4.83, 35.34], [-6.24, 3.88, 34.2], [1.39, 4.55, 33.68], [0.56, 2.93, 32.91], [-5.49, 5.46, 31.49], [-5.19, 5.52, 43.95], [-4.98, 4.19, 42.59], [-1.7, 6.44, 41.72], [-3.64, 4.54, 41.36], [-2.99, 6.11, 40.17], [-1.58, 5.12, 39.16], [-4.33, 5.75, 38.86], [-4.99, 4.18, 37.75], [-1.66, 6.47, 36.69], [-3.63, 4.54, 36.27], [-2.99, 6.23, 35.32], [-1.55, 5.11, 34.26], [-4.07, 5.84, 33.61], [-4.95, 4.19, 32.92], [-0.81, 6.66, 31.59], [-0.42, 6.8, 43.95], [-0.21, 5.47, 42.59], [-7.2, 7.73, 41.72], [1.13, 5.82, 41.36], [1.78, 7.39, 40.17], [-7.08, 6.4, 39.16], [0.43, 7.04, 38.86], [-0.22, 5.47, 37.75], [-7.15, 7.73, 36.69], [1.09, 5.8, 36.35], [1.85, 7.31, 35.34], [-6.94, 6.4, 34.22], [0.7, 7.08, 33.65], [-0.22, 5.46, 33.01], [-6.57, 7.94, 31.61], [-5.92, 8.09, 43.95], [-5.71, 6.76, 42.59], [-2.44, 9.01, 41.72], [-4.38, 7.11, 41.36], [-3.73, 8.68, 40.17], [-2.31, 7.69, 39.16], [-5.07, 8.32, 38.86], [-5.73, 6.75, 37.75], [-2.39, 9.01, 36.7], [-4.45, 7.09, 36.35], [-3.66, 8.6, 35.34], [-2.16, 7.73, 34.22], [-4.86, 8.39, 33.64], [-5.7, 6.76, 32.94], [-1.7, 9.2, 31.57], [-3.72, 0.38, 43.95], [-0.94, 8.04, 42.59], [-0.23, 1.3, 41.72], [0.39, 8.39, 41.36], [-1.53, 0.97, 40.17], [2.46, 8.97, 39.16], [-2.87, 0.61, 38.86], [-0.96, 8.04, 37.75], [-0.19, 1.32, 36.7], [0.4, 8.39, 36.28], [-1.51, 1.07, 35.33], [2.5, 8.98, 34.25], [-2.64, 0.72, 33.62], [-0.9, 8.06, 32.95], [0.57, 1.5, 31.58], [-9.22, 1.66, 43.95], [-6.44, 9.33, 42.59], [-5.74, 2.59, 41.72], [-7.68, 0.68, 41.36], [-7.03, 2.25, 40.17], [-5.61, 1.26, 39.16], [-8.37, 1.9, 38.86], [-6.46, 9.32, 37.75], [-5.69, 2.61, 36.68], [-7.68, 0.68, 36.29], [-7.0, 2.33, 35.32], [-5.56, 1.26, 34.25], [-8.15, 1.97, 33.66], [-6.48, 9.33, 32.99], [-4.96, 2.78, 31.57], [-4.45, 2.95, 43.95], [-4.24, 1.62, 42.59], [-0.97, 3.87, 41.72], [-2.91, 1.97, 41.36], [-2.26, 3.54, 40.17], [-0.84, 2.54, 39.16], [-3.6, 3.18, 38.86], [-4.26, 1.61, 37.75], [-0.92, 3.87, 36.7], [-2.97, 1.94, 36.36], [-2.18, 3.42, 35.33], [-0.7, 2.58, 34.2], [-3.41, 3.22, 33.69], [-4.28, 1.61, 32.96], [0.01, 4.21, 31.56]], "largest_force_eV_per_A": 0.068}, "notes_on_the_results": {"warnings": ["Alone, the slab of Ba₄As₂O carries a field, by which its bare levels were moved 0.16 eV.", "The Fermi level has reached r²SCAN's own valence band, whose carriers hold it back, so the barriers are less sure. The edges are read just behind the relaxed atoms."]}, "run_times": ["structure search with the learned potential PET-MAD and D3 (175 atoms): 318 s on 16 vCPUs (Intel Xeon).", "r²SCAN+rVV10 potentials and edges of a bulk crystal in our DFT code (7 atoms): 6 s on 16 vCPUs (AMD EPYC).", "HSE06 band edges of a bulk crystal in our DFT code (7 atoms): 10 s on 16 vCPUs (AMD EPYC).", "r²SCAN+rVV10 relaxation of a slab in our DFT code, 6 runs (70 to 175 atoms): 128 to 3,181 s each on 16 vCPUs (AMD EPYC, Intel Xeon).", "r²SCAN+rVV10 single point of a slab in our DFT code, 2 runs (175 atoms): 920 to 1,015 s each on 60 vCPUs (Intel Xeon).", "r²SCAN+rVV10 single point of a slab in our DFT code, 3 runs (70 to 105 atoms): 184 to 298 s each on 16 vCPUs (Intel Xeon)."]}